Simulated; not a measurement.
{"material": "Pm-3m TaIr₃(110) on P2₁3 RuSi(110)", "family": "metals on semiconductors and insulators", "design": {"substrate": "RuSi", "film": "TaIr3", "fit": 1}, "method": "One abrupt interface between two stoichiometric slabs in vacuum, at 0 K, with the film strained to the substrate. Indices are on the axes of each space group's standard setting. Each crystal was relaxed beforehand in r²SCAN+rVV10 in VASP. The learned potential PET-MAD ranked its faces and endings, and with D3 chose the arrangement, and but for magnetic metals and some other magnets set the film's thinning and inner displacements and each slab's far face, which DFT holds as they are. r²SCAN+rVV10 in our DFT code (PAW, 480 eV, dipole correction) relaxed up to 6 Å on each side of the interface, and the same atoms of each slab alone, for up to three pairs of endings. The values are those of the pair with the highest work of separation less the cost of its two cuts, which is the potential's less what the bare slabs gain in DFT. Band edges are those of the unstrained bulk crystals in HSE06, plus any spin–orbit shift from r²SCAN in VASP, lined up by the atoms' potentials in each slab's middle, and followed to the interface along any field there.", "check_against_measurements": {"summary": "The barriers were compared with published measurements on 249 pairs, whatever face was measured and with a pair's two barriers related by its measured gap, and were 0.45 eV off for electrons and 0.53 for holes (root mean square), with the largest misses on wide gaps. Their differences between two substrates under one metal beat predicting none, though for electrons only narrowly without the gaps of over 5 eV, but those between two metals on one substrate didn't: they were 0.44 eV off against 0.38, though 70% of those measured at 0.2 eV or more had the right sign. The works were compared with those of 62 pairs, mostly from liquid drops on ceramics or glass and then raised by 28% (the median by which the solid metals' calculated surface energies exceed their liquids' measured surface tensions), and were 0.76 J/m² too high on average, most of all on nitrides, SiC and diamond, and their differences were worse than predicting none (1.04 against 0.54 J/m²). The dipole is unchecked. Where two metals' barriers were calculated to differ by 0.65 eV or more, the measured difference was typically a third of that, so a ranking of metals is the calculation's, and may not hold in real contacts. The 25 electron barriers that were calculated at 0.6 eV or less, with 1.5 eV or more for holes, were 0.5 eV too low on average. About a fifth of the library was added after this comparison: most of its magnets, ordered alloys and semimetals, every crystal of over 24 atoms, and those with Pr, Nd or a noble gas. Eleven electron barriers with those metals, seven of them Cr's, were then 0.77 eV off, or 0.43 without Cr on BN, which was 2.2 eV too low. Three more were stopped unfinished.", "properties": {"electron barrier": {"bar": "missed, with an error in a change of substrate of 0.63 eV, against a bar of 0.40 and 1.31 for predicting no change", "least_change_taken_as_resolved": "0.65 eV"}, "hole barrier": {"bar": "missed, with an error in a change of substrate of 0.80 eV, against a bar of 0.40 and 1.71 for predicting no change", "least_change_taken_as_resolved": "0.8 eV"}}, "failed": {"a barrier's change between two metals on one substrate": "an error of 0.44 eV, against a bar of 0.40 and 0.38 for predicting no change", "work of separation": "an error in a change of 1.04 J/m², against a bar of 0.45 and 0.54 for predicting no change"}}, "known_limit": "Against measurements of liquid metals on crystals with a gap, this method's works of separation did worse than predicting no change. They are those of ideal, clean faces, and can be many times the measured ones, above all on diamond, SiC and nitrides.", "warnings": ["Nothing tests how far the two crystals would react in time, or whether this interface could be grown. Other faces, endings or oxygen contents can give very different values."], "caution": "Some of these results are doubtful; see the notes after them.", "substrate": {"formula": "RuSi", "space_group": "P2_13", "lattice_lengths_A": [4.701, 4.701, 4.701], "face": "(110)", "cells_in_the_ending": 1, "outer_planes_before_relaxing": "Si, RuSi at 0.6 Å, Ru₂ at 1.4 Å, RuSi at 2.2 Å", "on_the_relaxed_bare_face": "each element's outermost atom lies at a depth of 0.0 Å for Si and 0.5 Å for Ru", "hse06_gap_eV": 0.7, "r2scan_rvv10_gap_without_spin_orbit_coupling_eV": 0.3, "spin_orbit_coupling_included": true, "bare_ionisation_energy_eV": 5.49, "bare_electron_affinity_eV": 4.8}, "film": {"formula": "TaIr3", "space_group": "Pm-3m", "lattice_lengths_A": [3.886, 3.886, 3.886], "face": "(110)", "cells_in_the_ending": 1, "outer_planes_before_relaxing": "Ir₂, TaIr at 1.4 Å, Ir₂ at 2.7 Å", "on_the_relaxed_bare_face": "each element's outermost atom lies at a depth of 0.0 Å for Ir and 1.2 Å for Ta", "note": "The lattice lengths are the unstrained crystal's, and the bare levels the strained film's.", "bare_work_function_eV": 4.62}, "fit": "3 cells of TaIr₃(110) on 2 of RuSi(110), with [1-11] along [1-10], in 62.5 Å² and 172 atoms; the film is strained by −1.2% and −1.2% in the plane and +0.8% along its normal", "values": {"electron_barrier_eV": 0.41, "hole_barrier_eV": 0.29, "work_of_separation_J_per_m2": 5.16, "shortest_distance_across_A": 2.41, "interface_dipole_eV": -0.58}, "standard_errors": {"work_of_separation_J_per_m2": 0.13, "electron_barrier_eV": 0.2, "hole_barrier_eV": 0.2, "interface_dipole_eV": 0.36}, "definitions": {"electron_barrier_eV": "The substrate's conduction edge less the Fermi level.", "hole_barrier_eV": "The Fermi level less the substrate's valence edge.", "work_of_separation_J_per_m2": "The energy to part the interface into two relaxed slabs, with the film still strained.", "shortest_distance_across_A": "The shortest distance between an atom of the substrate and one of the film.", "interface_dipole_eV": "How far joining raises the film's levels against the substrate's, from where a common vacuum level puts them.", "standard_errors": "Rough allowances for tied endings, a field in a slab, charge in r²SCAN's bands or a semimetal's gap on the k-mesh. They aren't statistical, and leave out the method's own error."}, "search": ["the learned potential PET-MAD, with D3's dispersion, relaxed 32 placings of 2 pairs of endings, and has a work of separation of 5.32 J/m² for this one", "RuSi ends, before relaxing and in one cell of its face, in Si, RuSi at 0.6 Å, Ru₂ at 1.4 Å, RuSi at 2.2 Å", "TaIr₃ ends, before relaxing and in one cell of its face, in Ir₂, TaIr at 1.4 Å, Ir₂ at 2.7 Å"], "other_endings": ["in the same DFT with TaIr₃ ending in TaIr, Ir₂ at 1.4 Å, TaIr at 2.7 Å, which ranks 0.24 J/m² behind: electron barrier 0.42 eV, hole barrier 0.28 eV, dipole −1.17 eV and work of separation 4.89 J/m², with a bare work function of 4.05 eV for TaIr₃ and Ir–Si nearest across (its joined cell's furthest atom, of Si, moved 1.73 Å; less sure, for charge in r²SCAN's own bands, states deep in a bare slab's gap and a rearranged joined cell)", "another pair of endings ties with the first, in this ranking or in the potential's alone, so its values could have come first"], "bonding": "shortest distance across 2.41 Å (Ir–Si, the film's atom first); contacts within 1.17 times their covalent radii and 0.7 Å of both atoms' shortest: Ir–Si 25.6 per nm² at 2.41–2.94 Å, Ir–Ru 24.0 per nm² at 2.56–3.13 Å, Ta–Si 3.2 per nm² at 2.60–2.89 Å, Ta–Ru 1.6 per nm² at 2.87 Å", "structure": {"cell_A": [[0.0, 6.648, 0.0], [-9.402, 0.0, 0.0], [0.0, 0.0, 50.4]], "symbols": "Si Ru Si Ru Ru Ru Si Si Si Ru Si Ru Ru Ru Si Si Si Ru Si Ru Ru Ru Si Si Si Ru Si Ru Ru Ru Si Si Si Ru Si Ru Ru Ru Si Si Si Ru Si Ru Ru Ru Si Si Si Ru Si Ru Ru Ru Si Si Si Ru Si Ru Ru Ru Si Si Si Ru Si Ru Ru Ru Si Si Si Ru Si Ru Ru Ru Si Si Si Ru Si Ru Ru Ru Si Si Si Ru Si Ru Ru Ru Si Si Si Ru Si Ru Ru Ru Si Si Si Ru Si Ru Ru Ru Si Si Ta Ir Ir Ir Ta Ir Ir Ir Ta Ir Ir Ir Ta Ir Ir Ir Ta Ir Ir Ir Ta Ir Ir Ir Ta Ir Ir Ir Ta Ir Ir Ir Ta Ir Ir Ir Ta Ir Ir Ir Ta Ir Ir Ir Ta Ir Ir Ir Ta Ir Ir Ir Ta Ir Ir Ir Ta Ir Ir Ir", "substrate_atoms": 112, "positions_from_the_learned_potential_A": [[-1.86, 3.23, 7.2], [-4.18, 2.63, 7.72], [-2.81, 0.64, 7.87], [-0.48, 0.1, 8.47], [-2.8, 5.0, 8.59], [-1.78, 2.42, 9.41], [-0.39, 4.45, 9.14], [-4.26, 1.73, 9.94], [-1.91, 6.61, 10.39], [-4.16, 5.86, 10.98], [-2.75, 3.95, 10.98], [-0.56, 3.34, 11.79], [-2.9, 1.66, 11.87], [-1.79, 5.78, 12.64], [-0.41, 1.08, 12.64], [-4.29, 4.99, 13.22], [-1.94, 3.32, 13.72], [-4.14, 2.53, 14.3], [-2.76, 0.58, 14.3], [-0.56, 0.0, 15.1], [-2.92, 4.99, 15.17], [-1.79, 2.46, 15.96], [-0.41, 4.4, 15.96], [-4.29, 1.66, 16.55], [-1.94, 0.0, 17.04], [-4.14, 5.85, 17.63], [-2.76, 3.91, 17.63], [-0.56, 3.32, 18.43], [-2.92, 1.66, 18.49], [-1.79, 5.78, 19.29], [-0.41, 1.08, 19.29], [-4.29, 4.99, 19.87], [-1.94, 3.32, 20.37], [-4.14, 2.53, 20.95], [-2.76, 0.58, 20.95], [-0.56, 0.0, 21.75], [-2.92, 4.99, 21.81], [-1.79, 2.46, 22.61], [-0.41, 4.4, 22.61], [-4.29, 1.66, 23.2], [-1.94, 0.0, 23.69], [-4.14, 5.85, 24.28], [-2.76, 3.91, 24.28], [-0.55, 3.3, 25.1], [-2.91, 1.67, 25.18], [-1.8, 5.76, 25.88], [-0.4, 1.06, 25.97], [-4.32, 4.96, 26.52], [-1.94, 3.29, 27.0], [-4.18, 2.55, 27.76], [-2.79, 0.61, 27.46], [-0.54, 6.62, 28.24], [-2.89, 4.98, 28.36], [-1.86, 2.38, 29.28], [-0.39, 4.44, 29.46], [-3.32, 0.38, 29.84], [-6.56, 3.23, 7.2], [-8.88, 2.63, 7.72], [-7.51, 0.64, 7.87], [-5.18, 0.1, 8.47], [-7.5, 5.0, 8.59], [-6.48, 2.42, 9.41], [-5.09, 4.45, 9.14], [-8.96, 1.73, 9.94], [-6.61, 6.61, 10.39], [-8.86, 5.86, 10.98], [-7.45, 3.95, 10.98], [-5.26, 3.34, 11.79], [-7.6, 1.66, 11.87], [-6.49, 5.78, 12.64], [-5.11, 1.08, 12.64], [-8.99, 4.99, 13.22], [-6.64, 3.32, 13.72], [-8.84, 2.53, 14.3], [-7.46, 0.58, 14.3], [-5.27, 0.0, 15.1], [-7.62, 4.99, 15.17], [-6.49, 2.46, 15.96], [-5.11, 4.4, 15.96], [-8.99, 1.66, 16.55], [-6.64, 0.0, 17.04], [-8.84, 5.85, 17.63], [-7.46, 3.91, 17.63], [-5.27, 3.32, 18.43], [-7.62, 1.66, 18.49], [-6.49, 5.78, 19.29], [-5.11, 1.08, 19.29], [-8.99, 4.99, 19.87], [-6.64, 3.32, 20.37], [-8.84, 2.53, 20.95], [-7.46, 0.58, 20.95], [-5.27, 0.0, 21.75], [-7.62, 4.99, 21.81], [-6.49, 2.46, 22.61], [-5.11, 4.4, 22.61], [-8.99, 1.66, 23.2], [-6.64, 0.0, 23.69], [-8.84, 5.85, 24.28], [-7.46, 3.91, 24.28], [-5.25, 3.3, 25.1], [-7.62, 1.67, 25.17], [-6.49, 5.76, 25.88], [-5.09, 1.06, 25.98], [-9.03, 4.96, 26.52], [-6.66, 3.27, 26.97], [-8.91, 2.55, 27.75], [-7.48, 0.62, 27.43], [-5.23, 6.64, 28.27], [-7.58, 4.96, 28.36], [-6.57, 2.33, 29.15], [-5.15, 4.44, 29.37], [-8.06, 0.36, 29.75], [-4.94, 4.69, 43.18], [-6.51, 2.47, 43.2], [-5.74, 0.24, 41.99], [-7.29, 4.7, 41.99], [-6.51, 2.47, 40.56], [-4.95, 4.68, 40.56], [-7.29, 4.69, 39.16], [-5.73, 0.25, 39.16], [-4.95, 4.68, 37.78], [-6.51, 2.47, 37.78], [-5.73, 0.25, 36.39], [-7.3, 4.69, 36.39], [-6.5, 2.47, 34.98], [-4.94, 4.68, 35.0], [-7.3, 4.68, 33.66], [-5.71, 0.25, 33.64], [-4.95, 4.68, 32.23], [-6.52, 2.47, 32.24], [-5.77, 0.31, 30.89], [-7.27, 4.67, 30.93], [-8.08, 0.25, 43.18], [-0.24, 4.68, 43.2], [-8.87, 2.46, 41.99], [-1.02, 0.26, 41.99], [-0.24, 4.68, 40.56], [-8.08, 0.25, 40.56], [-1.03, 0.25, 39.16], [-8.86, 2.47, 39.16], [-8.08, 0.25, 37.78], [-0.25, 4.68, 37.78], [-8.86, 2.47, 36.39], [-1.03, 0.25, 36.39], [-0.25, 4.68, 35.0], [-8.08, 0.26, 35.03], [-1.04, 0.25, 33.64], [-8.88, 2.48, 33.61], [-8.07, 0.24, 32.35], [-0.24, 4.68, 32.24], [-8.84, 2.5, 30.73], [-0.98, 0.24, 30.87], [-1.81, 2.47, 43.18], [-3.38, 0.25, 43.2], [-2.6, 4.67, 41.99], [-4.15, 2.48, 41.99], [-3.38, 0.25, 40.56], [-1.81, 2.47, 40.56], [-4.16, 2.47, 39.16], [-2.6, 4.68, 39.16], [-1.81, 2.47, 37.78], [-3.38, 0.25, 37.78], [-2.6, 4.69, 36.39], [-4.16, 2.47, 36.39], [-3.37, 0.25, 35.03], [-1.82, 2.47, 35.0], [-4.15, 2.46, 33.6], [-2.59, 4.69, 33.64], [-1.8, 2.46, 32.14], [-3.38, 0.25, 32.25], [-2.57, 4.66, 30.91], [-4.26, 2.53, 30.69]], "relaxed_positions_A": [[-1.86, 3.23, 7.2], [-4.18, 2.63, 7.72], [-2.81, 0.64, 7.87], [-0.48, 0.1, 8.47], [-2.8, 5.0, 8.59], [-1.78, 2.42, 9.41], [-0.39, 4.45, 9.14], [-4.26, 1.73, 9.94], [-1.91, 6.61, 10.39], [-4.16, 5.86, 10.98], [-2.75, 3.95, 10.98], [-0.56, 3.34, 11.79], [-2.9, 1.66, 11.87], [-1.79, 5.78, 12.64], [-0.41, 1.08, 12.64], [-4.29, 4.99, 13.22], [-1.94, 3.32, 13.72], [-4.14, 2.53, 14.3], [-2.76, 0.58, 14.3], [-0.56, 0.0, 15.1], [-2.92, 4.99, 15.17], [-1.79, 2.46, 15.96], [-0.41, 4.4, 15.96], [-4.29, 1.66, 16.55], [-1.94, 0.0, 17.04], [-4.14, 5.85, 17.63], [-2.76, 3.91, 17.63], [-0.56, 3.32, 18.43], [-2.92, 1.66, 18.49], [-1.79, 5.78, 19.29], [-0.41, 1.08, 19.29], [-4.29, 4.99, 19.87], [-1.94, 3.32, 20.37], [-4.14, 2.53, 20.95], [-2.76, 0.58, 20.95], [-0.56, 0.0, 21.75], [-2.92, 4.99, 21.81], [-1.79, 2.46, 22.61], [-0.41, 4.4, 22.61], [-4.29, 1.66, 23.2], [-1.94, 0.0, 23.69], [-4.14, 5.85, 24.28], [-2.76, 3.91, 24.28], [-0.56, 3.29, 25.1], [-2.91, 1.66, 25.16], [-1.8, 5.75, 25.87], [-0.4, 1.05, 26.0], [-4.3, 4.98, 26.53], [-1.94, 3.3, 27.01], [-4.15, 2.52, 27.76], [-2.8, 0.56, 27.47], [-0.56, 6.61, 28.28], [-2.89, 4.97, 28.4], [-1.85, 2.36, 29.29], [-0.39, 4.43, 29.47], [-3.37, 0.42, 29.86], [-6.56, 3.23, 7.2], [-8.88, 2.63, 7.72], [-7.51, 0.64, 7.87], [-5.18, 0.1, 8.47], [-7.5, 5.0, 8.59], [-6.48, 2.42, 9.41], [-5.09, 4.45, 9.14], [-8.96, 1.73, 9.94], [-6.61, 6.61, 10.39], [-8.86, 5.86, 10.98], [-7.45, 3.95, 10.98], [-5.26, 3.34, 11.79], [-7.6, 1.66, 11.87], [-6.49, 5.78, 12.64], [-5.11, 1.08, 12.64], [-8.99, 4.99, 13.22], [-6.64, 3.32, 13.72], [-8.84, 2.53, 14.3], [-7.46, 0.58, 14.3], [-5.27, 0.0, 15.1], [-7.62, 4.99, 15.17], [-6.49, 2.46, 15.96], [-5.11, 4.4, 15.96], [-8.99, 1.66, 16.55], [-6.64, 0.0, 17.04], [-8.84, 5.85, 17.63], [-7.46, 3.91, 17.63], [-5.27, 3.32, 18.43], [-7.62, 1.66, 18.49], [-6.49, 5.78, 19.29], [-5.11, 1.08, 19.29], [-8.99, 4.99, 19.87], [-6.64, 3.32, 20.37], [-8.84, 2.53, 20.95], [-7.46, 0.58, 20.95], [-5.27, 0.0, 21.75], [-7.62, 4.99, 21.81], [-6.49, 2.46, 22.61], [-5.11, 4.4, 22.61], [-8.99, 1.66, 23.2], [-6.64, 0.0, 23.69], [-8.84, 5.85, 24.28], [-7.46, 3.91, 24.28], [-5.25, 3.29, 25.11], [-7.62, 1.67, 25.17], [-6.49, 5.76, 25.86], [-5.08, 1.05, 25.99], [-9.02, 4.99, 26.53], [-6.66, 3.29, 26.98], [-8.92, 2.53, 27.74], [-7.48, 0.59, 27.44], [-5.23, 6.63, 28.27], [-7.58, 4.97, 28.37], [-6.56, 2.34, 29.16], [-5.15, 4.44, 29.38], [-8.07, 0.38, 29.77], [-4.94, 4.71, 43.2], [-6.51, 2.49, 43.21], [-5.74, 0.26, 42.0], [-7.29, 4.72, 42.01], [-6.51, 2.49, 40.57], [-4.95, 4.71, 40.58], [-7.3, 4.71, 39.18], [-5.73, 0.27, 39.18], [-4.95, 4.71, 37.79], [-6.52, 2.49, 37.79], [-5.73, 0.28, 36.41], [-7.3, 4.71, 36.41], [-6.51, 2.49, 34.98], [-4.94, 4.7, 35.02], [-7.3, 4.7, 33.67], [-5.71, 0.28, 33.65], [-4.97, 4.72, 32.25], [-6.52, 2.5, 32.28], [-5.76, 0.35, 30.91], [-7.29, 4.7, 30.93], [-8.08, 0.28, 43.2], [-0.24, 4.71, 43.21], [-8.87, 2.48, 42.0], [-1.02, 0.29, 42.01], [-0.24, 4.71, 40.57], [-8.08, 0.28, 40.58], [-1.03, 0.28, 39.18], [-8.86, 2.49, 39.18], [-8.08, 0.28, 37.79], [-0.25, 4.71, 37.79], [-8.86, 2.49, 36.41], [-1.03, 0.28, 36.41], [-0.25, 4.71, 35.0], [-8.08, 0.28, 35.04], [-1.04, 0.28, 33.66], [-8.88, 2.5, 33.62], [-8.07, 0.26, 32.37], [-0.25, 4.7, 32.25], [-8.85, 2.53, 30.72], [-0.98, 0.29, 30.9], [-1.81, 2.49, 43.2], [-3.38, 0.27, 43.21], [-2.6, 4.7, 42.0], [-4.15, 2.5, 42.01], [-3.38, 0.28, 40.57], [-1.81, 2.49, 40.58], [-4.16, 2.49, 39.18], [-2.6, 4.71, 39.18], [-1.81, 2.49, 37.79], [-3.38, 0.28, 37.79], [-2.6, 4.71, 36.41], [-4.16, 2.49, 36.41], [-3.37, 0.28, 35.03], [-1.81, 2.49, 35.02], [-4.15, 2.49, 33.62], [-2.59, 4.71, 33.66], [-1.81, 2.48, 32.16], [-3.38, 0.26, 32.27], [-2.57, 4.69, 30.93], [-4.27, 2.58, 30.7]], "largest_force_eV_per_A": 0.046}, "notes_on_the_results": {"warnings": ["Alone, the slab of RuSi has states deep in its gap, as a face that isn't fully reconstructed does. Its bare levels, the dipole and the work may therefore be far from a real surface's, and so may the line-up where the crystals hardly bond.", "The Fermi level has reached r²SCAN's own valence band, whose carriers hold it back, so the barriers are less sure. The edges are read just behind the relaxed atoms.", "The joined cell has rearranged, moving an atom of Si in RuSi by 1.6 Å, and another search could end elsewhere."]}, "run_times": ["structure search with the learned potential PET-MAD and D3 (172 atoms): 305 s on 16 vCPUs (Intel Xeon).", "r²SCAN+rVV10 potentials and edges of a bulk crystal in our DFT code (8 atoms): 6 s on 16 vCPUs (AMD EPYC).", "HSE06 band edges of a bulk crystal in our DFT code (8 atoms): 9 s on 16 vCPUs (AMD EPYC).", "r²SCAN+rVV10 relaxation of a slab in our DFT code, 5 runs (60 to 172 atoms): 58 to 1,341 s each on 16 vCPUs (AMD EPYC).", "r²SCAN+rVV10 single point of a slab in our DFT code, 2 runs (172 atoms): 373 to 456 s each on 60 vCPUs (AMD EPYC).", "r²SCAN+rVV10 single point of a slab in our DFT code, 3 runs (60 to 112 atoms): 74 to 191 s each on 16 vCPUs (AMD EPYC)."]}